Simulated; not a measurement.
{"film": "amorphous In–Ga–Zn oxide (In:Ga:Zn = 5:1:3)", "defect": "an oxygen vacancy", "series": "Oxygen vacancies in amorphous In–Ga–Zn oxide (In:Ga:Zn = 5:1:3), from site to site", "method": "Plane-wave PAW DFT in our DFT code, at the one k-point (¼, ¼, ¼) and at the film's own fixed lattice. r²SCAN found the structures, with the middle of a smooth cutoff at 330 eV in the searches and then at 540 eV. HSE06, DD-PBE0 and HISS are single points at those structures, at 510 eV. DD-PBE0 has 1/ε∞ = 0.255 of exact exchange, by the film's calculated ε∞, and HISS is a double range-separated hybrid. An even number of electrons was relaxed without spin, and then tested for a lower magnetic state in r²SCAN, but in the hybrids only at saddles with a narrow gap. \"HSE06, relaxed\" is no single point, but has each structure converged again in HSE06. At each charge DFT relaxed starting structures about the site, and for a full shell that stayed there a learned potential proposed more. The lowest form at the site was taken, which needn't be the lowest in the cell. Where hops were searched, it then settled, step by step, into any lower minimum that it reaches with its electrons kept, either over less than 0.2 eV or, if that minimum is no hop away, by a way no higher than its lowest hop. Values are for the settled form unless they say otherwise. A vacancy lies at that O site of the perfect film which is left over when all O are matched to those by the least movement, so it can move while trapped electrons stay on some of the same metals. An ionised one often settles at another site, and its main level then includes that move. Annealing, which wasn't done, would let an ionised one find lower sites and the glass close up further about it, and so raise its levels. A hop moves an O or H by over 1.5 Å to another site, or changes what an H is bonded to. It keeps any trapped electrons at every minimum and saddle on its way, and in r²SCAN has a barrier back of at least 0.15 eV. Its barrier is r²SCAN's highest saddle over the start, with no zero-point energy or correction for images. Where it has several, those within 0.1 eV of that one were tested too, and some lower ones, as where its prefactor is large. Its rate adds the waiting time over any of them that lengthens the wait by a quarter or more in some method. An untested one may still be the slowest. A rate is along that one way, and counts no time in any minimum but the start. A hop's end may fall further. A single hop may be undone, so these aren't the activation energies of diffusion. Climbing-image nudged elastic bands (NEBs) ran towards the likeliest neighbouring minima. A saddle was sought at each hump, and any that converged was relaxed down both sides, until saddles, or NEBs with no hump, joined the two ends, or a few rounds had run. The lowest hops found are given, with each sort of end in turn. Rates are from harmonic transition-state theory with quantum modes and no thermal expansion, times Skodje and Truhlar's tunnelling factor for a parabolic barrier. A prefactor is one saddle's rate divided by exp(−barrier/kT), so it includes the zero-point energy, which the barrier leaves out. Every method's rate has r²SCAN's prefactor, in which any other mode within 15 cm⁻¹ of zero counts as 15. The modes are the whole cell's, at the lower cutoff. Structures and charges are r²SCAN's. In, Ga and Zn count as bonded to O within 2.65, 2.35 and 2.5 Å, and to H within 2.45, 2.2 and 2.25. A bond to O is broken or made if it passes that by 0.15 Å on both sides. Coordinates are in Å from the O, the vacant site, the H or the middle of two H.", "film's_making": "The film is modelled by 6 cubic, periodic and stoichiometric cells of 168 atoms, with no surface and no hydrogen of their own. A learned potential cooled each from a melt, at 10 K/ps from 1,900 to 700 K, at no pressure. 2 more of this film's cells were dropped for beginning to crystallise. r²SCAN relaxed the cells to zero pressure, though a cube keeps a shear stress of about 1 GPa, and aged them: it put a vacancy (neutral, and +2) or a proton at each O, or a hydride beside each metal atom, relaxed, undid that and relaxed again, and kept any form that was over 0.04 eV lower with no O–O or metal–metal bond. A wider search can still find lower ones. A sputtered or ALD film isn't made so, and its structure may differ.", "known_errors": "At 34 sites r²SCAN's search was repeated with twice the effort and another seed. Of their 50 lowest barriers, 37 stayed within 0.05 eV. The rest moved by a median of 24%, and three several-fold, mostly as the defect began in another form. At the full cutoff and with opposite finite differences, 12 hops' r²SCAN prefactors moved by 0.08 of a decade (root mean square; 20%), but the harmonic approximation itself wasn't tested. Converged again in cells eight times as large, in r²SCAN at the lower cutoff, 61 barriers moved by 0.10 eV (root mean square; 12% of their mean), and most where the defect rearranges the film widely. Nine more had saddles whose filled level lay over r²SCAN's conduction edge or within 0.3 eV of it, and at least four of those ionised. Even with their electrons kept at the defect, the nine fell by 25% on average (17% in HSE06 at those structures), and two by over 75%. At the same structures, 31 r²SCAN barriers differed in VASP by 0.05 eV (root mean square; 6%). Against the RPA at the same structures, 36 barriers of defects with H were on average 12% lower in r²SCAN, and 7 to 8% in HSE06 and DD-PBE0, while HISS's scattered by 12%. For 24 of bare vacancies, the root mean square difference was 5% in HSE06 and DD-PBE0, 10% in r²SCAN and 14% in HISS. ", "lab_check": "We found no measured barrier or rate that is known to be this defect's, so these values are unchecked. Models of films' anneals and transistors' drift that were built on like calculations have missed their tests against measurements.", "cell": {"atoms": "In40 Ga8 Zn24 O96", "side_Å": 12.97, "film's_density_g/cm³": 6.31}, "site": "cell 5, site 160 (In2GaZn), an O that was chosen at random, apart from its cell's others", "charges": [{"charge": "+2", "start": {"vacant_O_site_in_the_perfect_film,_which_isn't_the_chosen_one": {"its_metals_(and_how_many_O_each_has)": "Ga at 1.87 Å (4 O), In at 2.06 Å (5 O), In at 2.13 Å (6 O)", "Bader_charge_e": -1.3, "electron's_potential_energy_over_the_mean_at_O_eV": -0.18}}, "search": "28 relaxations at neighbouring places, 84 NEBs and 82 saddles", "hops": [{"hop": "the vacancy moves", "saddles_on_the_way": 5, "at_the_highest": "a rearrangement on the way", "film's_change": {"furthest_move": "O by 2.62 Å", "move_over_0.5_Å": "7 O, 2 Zn, 2 In and 1 Ga", "bonds_broken": "8 In–O, 1 Ga–O and 1 Zn–O", "bonds_made": "6 In–O, 2 Ga–O and 3 Zn–O"}, "saddle": {"its_unstable_mode_moves_most": "O", "moving_O's_metals": "Zn at 1.94 Å (4 O), Zn at 1.97 Å (4 O), In at 2.15 Å (6 O)", "atoms_within_3.5_Å_of_the_moving_O_xyz": "O 0.00 0.00 0.00; Zn 1.49 -1.12 0.52; Zn 0.40 1.07 -1.61; In -2.11 0.39 0.06; O -1.37 1.98 -1.39; In -0.86 -2.41 -1.34; O -2.24 -0.78 -1.66; O 1.37 -2.36 -1.04; In -0.15 2.48 1.68; O 2.06 1.96 1.32; O -2.37 -0.90 1.91; O 0.47 -0.09 -3.27; O -2.25 1.91 1.53; O 0.17 1.01 3.17; O 0.94 -2.63 1.94; O 3.30 0.05 -0.82; O 2.86 -0.40 1.88"}, "end": {"metals_about_the_emptied_site": "In4"}, "end_over_the_start_eV": {"r²SCAN": 0.02, "HSE06": 0.07, "DD-PBE0": 0.07, "HISS": 0.12, "HSE06, relaxed": 0.08}, "barrier_eV": {"r²SCAN": 0.35, "HSE06": 0.35, "DD-PBE0": 0.36, "HISS": 0.42, "HSE06, relaxed": 0.33}, "barrier's_range_across_methods": {"eV": 0.09, "percent_of_their_mean": 25}, "notes": ["It has no rates, as the start or the saddle has another imaginary mode, or the saddle none."]}, {"hop": "the vacancy moves", "saddles_on_the_way": 1, "film's_change": {"furthest_move": "O by 1.93 Å", "move_over_0.5_Å": "4 O, 1 Zn and 1 In", "bonds_broken": "3 In–O", "bonds_made": "3 Zn–O"}, "saddle": {"its_unstable_mode_moves_most": "O", "moving_O's_metals": "In at 2.03 Å (5 O), In at 2.05 Å (5 O), Zn at 2.41 Å (5 O)", "atoms_within_3.5_Å_of_the_moving_O_xyz": "O 0.00 0.00 0.00; In -0.95 -0.83 1.59; In 1.95 0.65 -0.08; Zn -0.37 -1.86 -1.49; O 0.80 -0.85 -2.59; In -2.00 1.02 -1.76; O -2.19 -1.06 -1.49; O 1.39 1.94 -1.58; O -0.74 -2.76 0.26; O -1.08 0.96 2.67; O 2.01 1.79 1.74", "imaginary_wavenumber_cm⁻¹": 75}, "end": {"metals_about_the_emptied_site": "In4"}, "end_over_the_start_eV": {"r²SCAN": -0.17, "HSE06": -0.22, "DD-PBE0": -0.22, "HISS": -0.25, "HSE06, relaxed": -0.28}, "barrier_eV": {"r²SCAN": 0.35, "HSE06": 0.28, "DD-PBE0": 0.28, "HISS": 0.21, "HSE06, relaxed": 0.28}, "barrier's_range_across_methods": {"eV": 0.14, "percent_of_their_mean": 51}, "zero-point_change_eV": 0.01, "rates": {"100 °C": {"prefactor_THz": 3.2, "log10_of_the_rate_per_second": {"r²SCAN": 7.7, "HSE06": 8.7, "DD-PBE0": 8.8, "HISS": 9.7, "HSE06, relaxed": 8.7}, "range_in_decades": 1.9}, "250 °C": {"prefactor_THz": 3.5, "log10_of_the_rate_per_second": {"r²SCAN": 9.1, "HSE06": 9.9, "DD-PBE0": 9.9, "HISS": 10.5, "HSE06, relaxed": 9.8}, "range_in_decades": 1.4}, "400 °C": {"prefactor_THz": 3.6, "log10_of_the_rate_per_second": {"r²SCAN": 9.9, "HSE06": 10.5, "DD-PBE0": 10.5, "HISS": 11.0, "HSE06, relaxed": 10.4}, "range_in_decades": 1.1}}}, {"hop": "the vacancy moves", "saddles_on_the_way": 1, "at_the_highest": "a rearrangement on the way", "film's_change": {"furthest_move": "O by 1.68 Å", "move_over_0.5_Å": "3 O, 1 Ga and 2 Zn", "bonds_broken": "3 In–O, 1 Ga–O and 2 Zn–O", "bonds_made": "2 In–O, 1 Ga–O and 1 Zn–O"}, "saddle": {"its_unstable_mode_moves_most": "O", "moving_O's_metals": "Zn at 1.96 Å (4 O), Zn at 2.06 Å (4 O), In at 2.45 Å (6 O), In at 2.52 Å (6 O)", "atoms_within_3.5_Å_of_the_moving_O_xyz": "O 0.00 0.00 0.00; Zn -1.87 -0.09 -0.57; Zn 1.91 -0.16 0.76; In 0.72 0.39 -2.30; In -0.51 -1.92 1.56; O 2.38 0.92 -0.79; Ga -0.42 1.57 2.28; O -2.32 -1.41 0.77; O -0.38 -0.10 3.00; O 1.56 -1.79 1.90; Zn 1.47 2.68 -0.48; O 0.28 2.45 -2.12; O -2.45 1.41 -1.64", "imaginary_wavenumber_cm⁻¹": 126}, "end": {"metals_about_the_emptied_site": "In2GaZn"}, "end_over_the_start_eV": {"r²SCAN": 0.53, "HSE06": 0.71, "DD-PBE0": 0.72, "HISS": 0.97, "HSE06, relaxed": 0.69}, "barrier_eV": {"r²SCAN": 1.01, "HSE06": 1.22, "DD-PBE0": 1.23, "HISS": 1.49, "HSE06, relaxed": 1.19}, "barrier's_range_across_methods": {"eV": 0.48, "percent_of_their_mean": 39}, "zero-point_change_eV": -0.1, "rates": {"100 °C": {"prefactor_THz": 900.0, "log10_of_the_rate_per_second": {"r²SCAN": 1.4, "HSE06": -1.5, "DD-PBE0": -1.6, "HISS": -5.1, "HSE06, relaxed": -1.1}, "range_in_decades": 6.5}, "250 °C": {"prefactor_THz": 640.0, "log10_of_the_rate_per_second": {"r²SCAN": 5.1, "HSE06": 3.1, "DD-PBE0": 3.0, "HISS": 0.5, "HSE06, relaxed": 3.3}, "range_in_decades": 4.6}, "400 °C": {"prefactor_THz": 550.0, "log10_of_the_rate_per_second": {"r²SCAN": 7.2, "HSE06": 5.6, "DD-PBE0": 5.6, "HISS": 3.6, "HSE06, relaxed": 5.8}, "range_in_decades": 3.6}}}], "notes": ["The search ended while the defect was still finding lower forms, so few of this one's hops were tried."]}, {"charge": "0", "start": {"vacant_O_site_in_the_perfect_film": {"its_metals_(and_how_many_O_each_has)": "Ga at 1.88 Å (4 O), In at 2.15 Å (6 O), In at 2.23 Å (5 O), Zn at 2.26 Å (4 O)", "Bader_charge_e": -1.3, "electron's_potential_energy_over_the_mean_at_O_eV": -0.95}, "trapped_electrons": {"of_the_highest_filled_level": "In with 4 O has 17% (and gains 0.58 e), In with 5 O has 15% (and gains 0.55 e)", "closest_of_those_metals": "In–In at 3.03 Å, against 3.82 in the perfect film"}}, "search": "15 relaxations at neighbouring places, 16 NEBs and 19 saddles", "ionising": "It can give electrons to the conduction band. In r²SCAN the lowest such way found has its top 0.46 eV over the start. That is only an upper bound, and has no rate, since the band lies well over its true edge at this k-point.", "hops": [{"hop": "the vacancy moves", "saddles_on_the_way": 2, "film's_change": {"furthest_move": "Ga by 2.52 Å", "move_over_0.5_Å": "1 Ga, 3 O, 2 In and 1 Zn", "bonds_broken": "3 In–O, 2 Ga–O and 3 Zn–O", "bonds_made": "3 In–O, 1 Ga–O and 2 Zn–O"}, "saddle": {"its_unstable_mode_moves_most": "O", "moving_O's_metals": "Ga at 1.90 Å (4 O), Zn at 1.97 Å (4 O), In at 2.61 Å (6 O), In at 2.62 Å (6 O)", "atoms_within_3.5_Å_of_the_moving_O_xyz": "O 0.00 0.00 0.00; Ga -0.96 1.53 0.57; Zn -1.09 -0.91 -1.36; Ga 1.64 1.56 -0.85; In 2.25 -1.32 0.16; O 0.82 2.28 0.99; In -0.69 -1.57 1.98; O -1.58 -2.29 0.13; O 1.16 0.73 -2.43; O -0.25 0.26 2.98; O -1.53 2.41 -0.99; O 1.23 -2.35 1.63; O 3.11 0.54 -0.35; O -2.47 1.66 1.54; O 2.06 -1.99 -1.92; O -2.78 -0.08 -2.06; In 1.61 1.31 2.79", "imaginary_wavenumber_cm⁻¹": 109}, "end": {"trapped_electrons": {"of_the_highest_filled_level": "Ga with 3 O has 14% (and gains 0.59 e), In with 4 O has 13% (and gains 0.53 e)", "closest_of_those_metals": "Ga–In at 2.59 Å, against 3.46 in the perfect film"}, "metals_about_the_emptied_site": "In2Ga"}, "end_over_the_start_eV": {"r²SCAN": -0.34, "HSE06": -0.24, "DD-PBE0": -0.24, "HISS": -0.17, "HSE06, relaxed": -0.24}, "barrier_eV": {"r²SCAN": 0.46, "HSE06": 0.7, "DD-PBE0": 0.71, "HISS": 1.12}, "barrier's_range_across_methods": {"eV": 0.66, "percent_of_their_mean": 89}, "zero-point_change_eV": -0.13, "other_saddles_that_slow_it": [{"over_r²SCAN's_highest_eV": {"r²SCAN": 0.0, "HSE06": -0.14, "DD-PBE0": -0.15, "HISS": -0.33}, "imaginary_wavenumber_cm⁻¹": 87, "zero-point_change_eV": -0.06, "prefactor_THz": {"100 °C": 36.0, "250 °C": 29.0, "400 °C": 26.0}}], "rates": {"100 °C": {"prefactor_THz": 1700.0, "log10_of_the_rate_per_second": {"r²SCAN": 7.4, "HSE06": 5.6, "DD-PBE0": 5.4, "HISS": 0.1}, "range_in_decades": 7.3}, "250 °C": {"prefactor_THz": 960.0, "log10_of_the_rate_per_second": {"r²SCAN": 9.1, "HSE06": 7.8, "DD-PBE0": 7.8, "HISS": 4.2}, "range_in_decades": 4.9}, "400 °C": {"prefactor_THz": 750.0, "log10_of_the_rate_per_second": {"r²SCAN": 10.0, "HSE06": 9.1, "DD-PBE0": 9.0, "HISS": 6.4}, "range_in_decades": 3.5}}, "notes": ["At the saddle, a run in relaxed HSE06 failed.", "Its rates count the other saddle given too, while the barrier and the prefactor beside them are those of r²SCAN's highest alone. A height over it is from single points at both saddles, as the search left them, with spin tested only at a narrow gap."]}]}], "note_on_the_runs": "A run of rough relaxations has up to four, with the time of all and the steps of the longest.", "run_times": ["rough r²SCAN relaxations of a search, in our DFT code, 7 runs (167 atoms): 216 to 421 s each on 8 vCPUs (AMD EPYC).", "rough r²SCAN bands, with their saddles and descents, in our DFT code, 100 runs (167 atoms): 163 to 8,220 s each on 4 vCPUs (AMD EPYC, Intel Xeon).", "rough r²SCAN relaxations of a search, in our DFT code, 9 runs (167 atoms): 196 to 698 s each on 4 vCPUs (AMD EPYC, Intel Xeon).", "r²SCAN saddle search and single point, in our DFT code, 5 runs (167 atoms): 216 to 494 s each on 8 vCPUs (AMD EPYC, AMD EPYC 9755).", "single points in HSE06, DD-PBE0, HISS, with the search for lower states, in our DFT code, 8 runs (167 atoms): 39 to 59 s each on one H100.", "HSE06 saddle search and single point, in our DFT code, 3 runs (167 atoms): 30 to 42 s each on one H100.", "r²SCAN relaxation and single point, in our DFT code, 4 runs (167 atoms): 208 to 349 s each on 8 vCPUs (AMD EPYC, AMD EPYC 9755, Intel Xeon).", "HSE06 relaxation and single point, in our DFT code, 4 runs (167 atoms): 23 to 28 s each on one H100.", "the whole cell's rough r²SCAN force constants, by finite differences, in our DFT code, 7 runs (167 atoms): 167 to 205 s each on one H100.", "single points in r²SCAN, HSE06, DD-PBE0, HISS, with the search for lower states, in our DFT code, 2 runs (167 atoms): 41 to 69 s each on one H100."]}